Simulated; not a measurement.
{"property": "nucleation of a metal on a surface: a small cluster, flat against heaped", "metal": "Sb", "atoms": 6, "substrate": "4H-SiC(0001), with one H on each top Si atom", "series": ["Sb clusters on 4H-SiC(0001), with one H on each top Si atom, by the number of atoms", "Clusters of 6 atoms on 4H-SiC(0001), with one H on each top Si atom, by the metal", "Clusters of 6 Sb atoms, by the substrate"], "slab": "The slab was cut from the bulk crystal, with 4 bilayers and an H-capped back. The lowest bilayer and its H are held. Its cell has 120 atoms. It ends on a hexagonally stacked bilayer, which is one of this polytype's two sorts of terrace.", "method": "Plane-wave PAW DFT, with a dipole correction, a 2×2 k-mesh and 0.03 eV of Gaussian smearing, from which the energies are extrapolated to none. r²SCAN+rVV10 (cutoff 510 eV) chose the structures. PBEsol (510 eV) and rev-vdW-DF2 (510 eV) relaxed those again wherever they give a value, with no wider search. All are on r²SCAN+rVV10's lattice. HSE06+D3(BJ) (510 eV) gives single points on r²SCAN+rVV10's structures. In the DFT code each final energy had a search for lower electronic states with collinear spins, which doesn't try every magnetic order. There is no spin–orbit, zero-point or thermal term, and no vibrations were calculated. The free atom is in each method's lowest state, which needn't be the real atom's.", "search": "The learned potentials PET-MAD-S v1.6.0 and PET-OMat-S v1.0.0 (with D3) and a third one relaxed 490 random, grown and altered starts, and any that split or came within 4.3 Å of its periodic image was dropped. r²SCAN+rVV10 at 450 eV on a 1×1 k-mesh shifted off Γ began to relax 20 of their low structures, and went on with 8, of which 4 had the full settings. A potential also chose some of the relaxations' steps, but every structure here ends on DFT's own forces (at most 0.06 eV/Å, or 0.08 in the other relaxed methods).", "definitions": "A cluster is heaped if an atom sits on top of others, or stands over 1.2 Å above one and clearly further from the slab, so an upright one counts. Any other is called flat, and can be tilted, puckered or even three-dimensional. Either may be a saddle. One under which a bond of the slab has parted counts apart, as reacted. Reactions, alloying and defects weren't searched for. But for their difference, the energies are of the lower of flat and heaped, and a positive binding is a gain.", "known_errors": "This method missed our own marks against measurements. In r²SCAN+rVV10, dimers' binding on metals had a median error of 47% (0.09 eV; always guessing the measured median gives 34%), too strong in 6 of 14, with the right sign in 10 of 11 changes over 0.1 eV. Lone atoms' binding, nearly all on metals, had a median error of 26% (0.53 eV; always guessing the measured median gives 15%), too strong in 21 of 26, with the right sign in 48 of 62 changes over 0.1 eV. Whether the flat cluster of six is the lower gave the observed wetting in 50 of 59 pairs, and wrongly said 'wets' in 9 and 'does not wet' in 0, while guessing that metals alone are wetted gets 50. No nitride, silica or passivated face was among these. A search of twice the effort from another seed, on 25 random pairs of this sort, ended over 0.1 eV lower for 8 of 129 structures and as much higher for 1 (by at most 1.2 eV, or 11% of that one's binding against free atoms). It found 6 forms that the first hadn't, and missed 3. With a denser mesh (and a metal one layer thicker) or a wider sheet, the binding per atom of 12 clusters of four against free atoms moved by at most 0.09 eV (2%). Heaped less flat moved by at most 0.11 eV (10% of its mean size), but for one case whose new search missed the lowest heap, by 2.0 eV.", "doubts": ["Some of these results are doubtful; see the notes after them."], "note": "Its flat form's atoms differ in height by 1.2 Å, so that form isn't a level layer.", "energies_eV": {"heaped less flat, for the whole cluster (positive if flat is lower)": {"r²SCAN+rVV10": -1.93, "PBEsol": -1.97, "rev-vdW-DF2": -1.69, "HSE06+D3(BJ)": -1.98}, "binding per atom, against lone adatoms": {"r²SCAN+rVV10": 2.18, "PBEsol": 2.55, "rev-vdW-DF2": 2.32, "HSE06+D3(BJ)": 2.18}, "binding of the last atom, against a lone adatom": {"r²SCAN+rVV10": 2.68, "PBEsol": 3.16, "rev-vdW-DF2": 2.86}, "binding per atom, against free atoms": {"r²SCAN+rVV10": 2.32, "PBEsol": 2.61, "rev-vdW-DF2": 2.48, "HSE06+D3(BJ)": 2.45}, "binding against two clusters, of 4 and 2 atoms": {"r²SCAN+rVV10": 1.4, "PBEsol": 1.49, "rev-vdW-DF2": 1.23, "HSE06+D3(BJ)": 1.63}, "binding against two clusters, of 3 and 3 atoms": {"r²SCAN+rVV10": 2.77, "PBEsol": 3.15, "rev-vdW-DF2": 2.75}}, "agreement_on_the_sign": {"heaped less flat, for the whole cluster (positive if flat is lower)": "all 4 methods agree", "binding per atom, against lone adatoms": "all 4 methods agree"}, "structures_in_r²SCAN+rVV10": {"surface_cell_ang": [[10.65, 0.0], [-5.33, 9.22]], "flat": {"shape": "three-dimensional", "raised_atoms": 0, "distances_between_neighbours_ang": [2.67, 2.67, 2.68, 2.95, 2.95, 2.96, 2.96], "each_atom's_nearest_in_the_slab_ang": ["H 3.11, H 3.12, H 3.13", "H 3.13, H 3.33, H 3.36", "H 3.50", "H 3.99", "H 3.11", "H 3.71"], "heights_over_the_clean_slab's_highest_atom_but_H_ang": [4.04, 4.22, 4.84, 5.23, 4.4, 4.98], "largest_move_of_a_slab_atom_but_H_ang": 0.01, "bader_charge_e": 0.07, "atoms'_Hirshfeld_moments_muB": [-0.1, -0.4, 0.5, 0.1, -0.5, 0.5], "moment_of_the_cell_muB": 0.0, "highest_filled_and_lowest_empty_level_on_the_mesh_from_the_vacuum_eV": [-5.05, -3.94], "binding_within_the_cluster_lifted_off_and_frozen_eV": 11.2, "binding_of_that_frozen_cluster_to_the_slab_eV": 0.78, "distance_to_its_periodic_image_ang": 4.7, "atoms_from_its_middle_ang": ["Sb 0.30 -1.17 -0.58", "Sb 2.36 1.98 -0.40", "Sb 3.07 -0.52 0.22", "Sb -0.29 1.17 0.61", "Sb -3.06 0.53 -0.22", "Sb -2.38 -1.99 0.36"], "nearest_slab_atoms_ang": ["H -1.47 -1.14 -3.13", "H -4.13 0.40 -3.14", "H 1.21 -2.70 -3.14", "H 1.20 0.40 -3.13", "H 3.88 1.93 -3.13", "H 1.20 3.48 -3.13", "H 3.86 -1.14 -3.13", "H -1.46 1.92 -3.13"]}, "heaped": {"shape": "three-dimensional", "raised_atoms": 2, "distances_between_neighbours_ang": [2.85, 2.85, 2.86, 2.86, 2.86, 2.86, 2.89, 2.9, 2.9], "each_atom's_nearest_in_the_slab_ang": ["H 3.20, H 3.42, H 3.50", "H 5.47", "H 3.19, H 3.41, H 3.50", "H 3.20, H 3.41, H 3.51", "H 5.47", "H 3.19, H 3.41, H 3.51"], "heights_over_the_clean_slab's_highest_atom_but_H_ang": [4.33, 6.81, 4.33, 4.33, 6.81, 4.33], "largest_move_of_a_slab_atom_but_H_ang": 0.0, "bader_charge_e": 0.05, "atoms'_Hirshfeld_moments_muB": [0.0, 0.0, 0.0, 0.0, 0.0, 0.0], "moment_of_the_cell_muB": 0.0, "highest_filled_and_lowest_empty_level_on_the_mesh_from_the_vacuum_eV": [-5.36, -3.53], "binding_within_the_cluster_lifted_off_and_frozen_eV": 13.29, "binding_of_that_frozen_cluster_to_the_slab_eV": 0.62, "distance_to_its_periodic_image_ang": 6.8, "atoms_from_its_middle_ang": ["Sb 1.96 -0.54 -0.83", "Sb -0.72 1.25 1.65", "Sb 0.51 1.97 -0.83", "Sb -0.51 -1.97 -0.83", "Sb 0.72 -1.25 1.66", "Sb -1.96 0.54 -0.83"], "nearest_slab_atoms_ang": ["H -1.34 -0.77 -3.67", "H 1.32 0.77 -3.67", "H -1.34 2.31 -3.68", "H 1.33 -2.32 -3.68", "H 1.33 3.84 -3.67", "H 3.99 -0.77 -3.67", "H -4.00 0.76 -3.67", "H -1.34 -3.85 -3.67"]}}, "states_in_HSE06+D3(BJ)": {"flat": {"moment_of_the_cell_muB": 0.0, "highest_filled_and_lowest_empty_level_on_the_mesh_from_the_vacuum_eV": [-5.19, -3.77]}, "heaped": {"moment_of_the_cell_muB": 0.0, "highest_filled_and_lowest_empty_level_on_the_mesh_from_the_vacuum_eV": [-5.56, -3.32]}, "clean slab": {"band_edges_from_the_vacuum_on_a_3x3_mesh_through_Gamma_eV": [-6.5, -3.08]}, "D3's_part_of_heaped_less_flat_which_can_jump_with_coordination_eV": 0.22}, "lone_adatom": {"binding_against_the_free_atom_eV": {"r²SCAN+rVV10": 0.14, "PBEsol": 0.07, "rev-vdW-DF2": 0.16, "HSE06+D3(BJ)": 0.27}, "in_r²SCAN+rVV10": {"each_atom's_nearest_in_the_slab_ang": ["H 3.32"], "heights_over_the_clean_slab's_highest_atom_but_H_ang": [4.3], "largest_move_of_a_slab_atom_but_H_ang": 0.0, "bader_charge_e": 0.02, "atoms'_Hirshfeld_moments_muB": [2.8], "moment_of_the_cell_muB": 3.0, "highest_filled_and_lowest_empty_level_on_the_mesh_from_the_vacuum_eV": [-5.68, -3.35]}}, "free_atom's_unpaired_electrons": {"r²SCAN+rVV10": 3.0, "PBEsol": 3.0, "rev-vdW-DF2": 3.0, "HSE06+D3(BJ)": 3.0}, "clean_slab_in_r²SCAN+rVV10": {"band_edges_from_the_vacuum_on_a_3x3_mesh_through_Gamma_eV": [-6.13, -3.29]}, "other_runs": "Those of the lone adatom, the clean slab and the other references are in this pair's record of two atoms, and each smaller cluster's in its own.", "notes_on_the_results": {"doubts": ["With 1 Sb a reacted structure lies lower in r²SCAN+rVV10, so the intact ones that the energies use are only metastable."]}, "run_times": ["relaxations with a learned potential, and not DFT, 5 runs (126 atoms): 1 to 37 s each on one shared H100.", "search for a cluster's structures on the learned potential PET-MAD-S v1.6.0 (126 atoms): 831 s on 8 vCPUs (AMD EPYC).", "search for a cluster's structures on the learned potential PET-OMat-S v1.0.0 (126 atoms): 476 s on 8 vCPUs (AMD EPYC).", "r²SCAN+rVV10 points of a first look at a cluster, in the DFT code, 8 runs (126 atoms): 11 to 15 s each on one H100.", "r²SCAN+rVV10 points of a first look at a cluster (first steps chosen on PET-MAD-S v1.6.0, corrected to them), in the DFT code, 7 runs (126 atoms): 19 to 25 s each on one H100.", "r²SCAN+rVV10 points of a first look at a cluster (first steps chosen on PET-OMat-S v1.0.0, corrected to them), in the DFT code, 5 runs (126 atoms): 17 to 24 s each on one H100.", "r²SCAN+rVV10 points that relax a cluster (first steps chosen on PET-OMat-S v1.0.0, corrected to them), in the DFT code, 2 runs (126 atoms): 13 to 17 s each on one H100.", "r²SCAN+rVV10 points that relax a cluster, in the DFT code (126 atoms): 13 s on one H100.", "r²SCAN+rVV10 points that relax a cluster (first steps chosen on PET-MAD-S v1.6.0, corrected to them), in the DFT code (126 atoms): 15 s on one H100.", "r²SCAN+rVV10 points that relax a cluster, with the search for lower states, in the DFT code, 2 runs (126 atoms): 19 to 52 s each on one H100.", "r²SCAN+rVV10 points that relax a cluster, with the search for lower states (first steps chosen on PET-OMat-S v1.0.0, corrected to them), in the DFT code (126 atoms): 47 s on one H100.", "r²SCAN+rVV10 points that relax a cluster, with the search for lower states (first steps chosen on PET-MAD-S v1.6.0, corrected to them), in the DFT code (126 atoms): 25 s on one H100.", "PBEsol points that relax a cluster, with the search for lower states (first steps chosen on PET-OMat-S v1.0.0, corrected to them), in the DFT code (126 atoms): 27 s on one H100.", "rev-vdW-DF2 points that relax a cluster, with the search for lower states (first steps chosen on PET-OMat-S v1.0.0, corrected to them), in the DFT code (126 atoms): 48 s on one H100.", "HSE06+D3(BJ) single point of a cluster on its slab, with the search for lower states, in the DFT code, 2 runs (126 atoms): 38 to 89 s each on one H100.", "r²SCAN+rVV10 single points of a cluster lifted off its slab, with the search for lower states, in the DFT code, 2 runs (6 atoms): 11 to 13 s each on one H100.", "PBEsol points that relax a cluster, with the search for lower states, in the DFT code (126 atoms): 14 s on one H100.", "rev-vdW-DF2 points that relax a cluster, with the search for lower states, in the DFT code (126 atoms): 26 s on one H100."]}